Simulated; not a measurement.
{"series": "Adsorption of compounds of Zr on bare wurtzite ZnO(10-10)", "what_changes": "the ligands", "about": "These values are gathered from the members' own records, and the series may have further members that aren't given here. A pair of members is compared in the methods that have both. The methods disagree on it if two put it in opposite orders, each by more than any stated margin, and it's otherwise too close to tell if one is within that margin. Signs are counted likewise. A percentage is null where the mean size is within the margin. Agreement between methods doesn't show that they're right.", "quantities": [{"quantity": "adsorption energy, in eV", "methods_and_checks": ["Plane-wave PAW DFT, with one adsorbate in a periodic slab's cell. A learned potential proposed the poses, r²SCAN+rVV10 relaxed the best, and the other functionals took its lowest structure, which they relaxed again on metals and left as it was elsewhere, so another form may be lower in them. Each value is for the lowest structure found in which the adsorbate stays whole, counted from the clean slab and the free adsorbate, and is negative for binding. A member that reacted in every start, or in effect in its lowest structure, is missing. Reactions weren't searched for and no barrier was calculated, so a member with no remark on a lower product may be only metastable too. Members can also differ in their cell, as each one's coverage shows, and unlike surfaces in their slab's thickness and in how fully they're ended."], "members": [{"member": "ZrCl4", "note": "0.7 per nm²; Zr bonded to the surface's O at 2.02 Å; its class is unchecked against measurements", "r²SCAN+rVV10": -4.12, "rev-vdW-DF2": -3.54, "RPBE-D3": -3.49, "HSE06-D3": -4.33, "ωB97M-V": -4.3}, {"member": "Zr(NMe2)4", "note": "0.5 per nm²; Zr bonded to the surface's O at 2.18 Å; its class is unchecked against measurements", "r²SCAN+rVV10": -4.18, "rev-vdW-DF2": -3.49, "RPBE-D3": -3.85, "HSE06-D3": -3.99, "ωB97M-V": -4.32}, {"member": "ZrCp(NMe2)3", "note": "0.5 per nm²; Zr bonded to the surface's O at 2.16 Å, with 1 Zr–N bond much stretched; its class is unchecked against measurements; its own record has a doubt", "r²SCAN+rVV10": -3.18, "rev-vdW-DF2": -2.63, "RPBE-D3": -3.03, "HSE06-D3": -3.18, "ωB97M-V": -3.31}, {"member": "Zr(NEtMe)4", "note": "0.5 per nm²; Zr bonded to the surface's O at 2.09 Å; its class is unchecked against measurements", "r²SCAN+rVV10": -3.97, "rev-vdW-DF2": -3.31, "RPBE-D3": -3.85, "HSE06-D3": -3.98, "ωB97M-V": -4.13}], "agreement": {"margin": 0.05, "all methods": {"on_each_member's_sign": {"agree": 4, "disagree": 0}, "on_each_pair's_order": {"agree": 3, "disagree": 2, "too_close_to_tell": 1}}, "rev-vdW-DF2 against r²SCAN+rVV10": {"on_each_member's_sign": {"agree": 4, "disagree": 0}, "on_each_pair's_order": {"agree": 5, "disagree": 0, "too_close_to_tell": 1}, "mean_difference": 0.62, "mean_absolute_difference_as_percent_of_the_mean_size": 16.1, "mean_absolute_difference_in_changes_between_members_as_percent_of_their_mean_size": 15.9}, "RPBE-D3 against r²SCAN+rVV10": {"on_each_member's_sign": {"agree": 4, "disagree": 0}, "on_each_pair's_order": {"agree": 4, "disagree": 1, "too_close_to_tell": 1}, "mean_difference": 0.307, "mean_absolute_difference_as_percent_of_the_mean_size": 8.0, "mean_absolute_difference_in_changes_between_members_as_percent_of_their_mean_size": 54.3}, "HSE06-D3 against r²SCAN+rVV10": {"on_each_member's_sign": {"agree": 4, "disagree": 0}, "on_each_pair's_order": {"agree": 4, "disagree": 1, "too_close_to_tell": 1}, "mean_difference": -0.0075, "mean_absolute_difference_as_percent_of_the_mean_size": 2.7, "mean_absolute_difference_in_changes_between_members_as_percent_of_their_mean_size": 38.4}, "ωB97M-V against r²SCAN+rVV10": {"on_each_member's_sign": {"agree": 4, "disagree": 0}, "on_each_pair's_order": {"agree": 5, "disagree": 0, "too_close_to_tell": 1}, "mean_difference": -0.152, "mean_absolute_difference_as_percent_of_the_mean_size": 3.9, "mean_absolute_difference_in_changes_between_members_as_percent_of_their_mean_size": 5.4}}}]}